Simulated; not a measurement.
{"formula": "CmAt3", "space_group": "R-3", "property": "effective masses", "method": {"name": "r²SCAN+rVV10 without spin–orbit coupling or phonons, as the bare bands' conductivity masses, averaged over each edge's carriers at 300 K", "program": "The DFT code and BoltzTraP2 26.3.1", "known_error": "We have no test on magnets or on bands as narrow as its electrons', whose masses depend strongly on the functional, and whose real carriers often hop as small polarons."}, "notes": ["A carrier's mass is the harmonic mean over directions.", "The distance to the next band is the least at one k-point, among the states within 0.1 eV of the edge.", "The moments are held in their order, which a real crystal may have lost at 300 K. Another order, even of nearly the same energy, can halve or double a heavy mass.", "Values are capped at 50 mₑ. A heavier mass is only rough, and the interpolation's noise can make it far too light.", "In reality an actinide's 5f bands are much changed by spin–orbit coupling and by correlation, which are left out, so the figures for any edge that is made of them are only a rough guide.", "Coordinates of k are in the reciprocal axes of the conventional cell.", "The remaining notes are on the crystal's structure and ground state.", "Nearly all the compounds of At and Cm from which the hull is built are copies of like elements' compounds, so a missing competing phase is likelier than usual.", "Spin–orbit coupling, left out unless a result names it, is strong in At. In our r²SCAN tests it raised four astatides' formation energies by 0.2 eV per At atom, lowered KAtF₄'s by as much, and narrowed the astatides' gaps by up to 0.9 eV.", "The gap in r²SCAN+rVV10 is typically 20 to 30% too narrow, by our tests.", "With spin–orbit coupling a gap in r²SCAN+rVV10 is usually too narrow, so it needn't be nearer the real one than the gap without.", "r²SCAN+rVV10 can choose the wrong magnetic order, or give one to a crystal that really has none."], "caution": "Some of these results are doubtful; see the notes after them.", "values": {"electron_mass_mₑ": "over 50", "electron_masses_by_direction_mₑ": {"in the ab plane": "over 50", "along c": "over 50"}, "electron_density_of_states_mass_mₑ": 26, "effective_density_of_conduction_states_at_300_K_per_cm3": 3.2e+21, "conduction_bottom_at": "zone-boundary point k = (0, 0.5, 1)", "distance_to_the_next_conduction_band_of_its_spin_eV": 0.01, "hole_mass_mₑ": 1.0, "hole_masses_by_direction_mₑ": {"in the ab plane": 2.0, "along c": 0.5}, "hole_density_of_states_mass_mₑ": 1.3, "effective_density_of_valence_states_at_300_K_per_cm3": 3.9e+19, "valence_top_at": "Γ", "distance_to_the_next_valence_band_of_its_spin_eV": 0.0}, "structure": {"cell": {"a": 7.752, "c": 21.478}, "sites": [["Cm", "6c", 0, 0, 0.1663], ["At", "18f", 0.001, 0.3366, 0.4136]], "relaxed_in": "r²SCAN+rVV10", "starting_structure": "a guess, made by putting other elements into another crystal's structure, with its cell estimated from like compounds, by learned potentials and a fit to DFT's volumes"}, "ground_state": {"method": "r²SCAN+rVV10", "program": "dft", "energy_above_hull_meV_per_atom": 6, "magnetic_order": "antiferromagnetic"}, "notes_on_the_results": {"notes": ["Spin–orbit coupling, which is left out, takes much of r²SCAN+rVV10's gap, so the real masses may be far from these, and even several times lighter.", "Electrons, whose edge lies at the zone-boundary point k = (0, 0.5, 1): 54 mₑ in the ab plane and 1100 along c, with a harmonic mean of 79. Their density-of-states mass, with all bands and valleys, is 25.6 mₑ. At the edge's own wavevector, the next band of its spin lies 0.09 eV higher. Among the states within 0.1 eV of the edge, that vertical distance falls to about 0.01 eV.", "The remaining notes are on the crystal's structure and ground state.", "The crystal lies 6 meV per atom above another structure of this formula, one built by analogy with a form of CeI₃, in space group Cmcm."]}, "run_times": {"this_property": ["r²SCAN+rVV10 single point with band energies, 6 runs (8 atoms, 100 k-points, spin-polarised): from 54 s (bands at 30 k-points) to 5.2 min (bands at 320 k-points) on 16 vCPUs (Intel Xeon), summing to 15 min.", "BoltzTraP2, band interpolation and Boltzmann transport (8 atoms, 24 bands, 282 irreducible k-points): 38 s on 4 vCPUs (Intel Xeon).", "Together these used 4.0 vCPU-hours."]}}